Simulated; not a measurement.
{"subject": "a clean grain boundary", "material": "TiN (rock salt)", "boundary": "Σ17 (334)[1-10] symmetric tilt boundary", "method": "Plane-wave PAW DFT in our DFT code, at 0 K, without vibrations or spin–orbit coupling. The cell is a periodic bicrystal of 156 atoms, with two equivalent boundaries about 14 Å apart. r²SCAN relaxed its atoms (to 0.01 eV/Å, from a shaken start in place of the program's test for saddles) and its third vector, with the other two held at r²SCAN's bulk lattice. The boundary's energy is the bicrystal's excess over the perfect crystal, on the same k-points in the plane. The work of separation is the energy to part one boundary into two faces in 2 times its repeat, so it has no plastic work and no larger reconstruction. The faces are as the cut leaves them, and may keep part of the boundary. They may also be rough, or rebuild within that repeat as they relax. r²SCAN relaxed the faces on a coarser mesh, and their energy is on one as fine as the bicrystal's. The values in PBEsol and RPBE are single points on r²SCAN's structures, scaled evenly to each method's own bulk volume. The bicrystal's mesh has 64 k-points, a Gaussian smearing of 0.15 eV is extrapolated to none, and the smooth cutoff's middle is 510 eV in r²SCAN, 480 eV in PBEsol and 480 eV in RPBE. The search for lower electronic states was on for these energies.", "search": "Potentials only proposed the structures. 679 trials, many with annealing, varied the grains' slide and the boundary's number of atoms, in one coincidence cell alone, at the crystal's own composition. Most ran on the learned potential NEP89, and the learned potential PET-MAD ranked the best. The first two searches, which were independent, ended on the same energy. r²SCAN relaxed 4 candidates, and this is the lowest that ended soundly, or the simplest within 0.003 J/m² plus 0.7% of it. The cut is the weaker in r²SCAN of the two weakest that the potential found in 858 trials, in the boundary's own repeat and a larger one. It tried flat and wavy cuts, and others from annealing which side each atom goes to, on a fitted count of broken bonds.", "lab_check": "Our energies of conducting compounds' boundaries have no lab check, as we found no usable measurement.", "our_tests": "These are of samples from all our crystals. Of 62 boundaries searched again, about three times as long and from other seeds, 4 fell by 3 to 5% in energy and no other by over 1%. In 30, grains 1.7 times as thick changed the energy by 1.3% on average (at most 6.5%), and the excess volume by 0.03 Å (10% of its mean). Relaxing 13 again, with no symmetry and the program's own tolerances and test for saddles, left 12 within 0.5%, while one grain of the other transformed. On six, VASP's r²SCAN was within 3% of our DFT code's in the work of separation, and in the energy within 4%, or 0.003 J/m² for a twin of 0.02.", "doubts": ["Its work of separation is an upper bound, as a larger repeat or a further search may find a weaker cut."], "geometry": {"relation": "The upper grain is the lower one turned by 180° about the boundary's normal.", "disorientation_deg": 61.9, "lower_grain's_directions": {"x": "[1-10]", "y": "[22-3]"}, "r²SCAN_lattice_constants_A": [4.232, 4.232, 4.232], "in_series": ["symmetric tilt about [1-10], at 93.4° (the tilt angle, which is 0° on (001))"]}, "boundary_energy_J_m2": {"r²SCAN": 2.291, "PBEsol": 2.331, "RPBE": 2.006}, "work_of_separation_J_m2": {"r²SCAN": 3.7, "PBEsol": 3.87, "RPBE": 2.64}, "agreement": "The methods agree on the sign of the boundary's energy, and span 14% of r²SCAN's value. The methods agree on the sign of the work of separation, and span 33% of r²SCAN's value.", "r²SCAN_plain_faces": {"about": "r²SCAN relaxed the perfect crystal's slab, 14 Å thick or more and in its smallest repeat, at the flat cut on this plane that the potential found weakest. Where the grains' planes differ, it's the mean of their two slabs. They weren't rebuilt, and here lie well above the faces that the boundary's own cut leaves. The work to those faces is the work of that cleaving less the boundary's energy.", "work_of_cleaving_the_perfect_crystal_J_m2": 6.64, "work_of_separation_to_those_faces_J_m2": 4.35}, "r²SCAN_form": {"about": "A bond joins unlike atoms within 2.64 Å, so any between like atoms go uncounted. An atom is disturbed if its nearest shells, of twelve or more atoms, lie, as a root mean square, over a tenth of the shortest bond from their places in either grain. A hole's radius is the distance from its middle to the nearest nucleus. Counts are for one boundary.", "excess_volume_A3_per_A2": 0.32, "repeat_in_coincidence_cells": 1, "repeat's_area_A2": 52.2, "the_boundary's_plane_is": "a mirror", "disturbed_atoms_per_nm2": 49.8, "net_bonds_missing_per_nm2": 7.7, "bonds_cut_in_separation_per_nm2": 32.6, "shortest_distances_A": {"bicrystal": {"N–N": 2.34, "N–Ti": 1.99, "Ti–Ti": 2.47}, "bulk": {"N–N": 2.99, "N–Ti": 2.12, "Ti–Ti": 2.99}}, "roomiest_hole's_radius_A": {"bicrystal": 1.98, "bulk": 1.83}}, "r²SCAN_sites": {"about": "The 12 most disturbed of the boundary's unlike sites, and then the bulk's.", "columns": ["element", "height_over_the_boundary_A", "in_each_repeat", "bonds", "shortest_bond_A", "mean_bond_A", "voronoi_volume_A3", "bader_charge_e"], "rows": [["N", 0.0, 1, 6, 2.1, 2.13, 10.0, -1.73], ["N", 0.0, 1, 4, 2.15, 2.15, 13.0, -1.69], ["Ti", 0.0, 1, 6, 2.09, 2.09, 9.6, 1.77], ["Ti", 0.0, 1, 6, 2.22, 2.35, 13.0, 1.47], ["N", 0.0, 1, 6, 2.17, 2.18, 10.3, -1.73], ["Ti", 0.0, 1, 6, 2.18, 2.18, 10.4, 1.64], ["Ti", 1.23, 2, 5, 1.99, 2.06, 10.0, 1.57], ["N", 1.17, 2, 5, 2.0, 2.04, 9.9, -1.64], ["Ti", 1.35, 2, 6, 2.15, 2.18, 10.4, 1.82], ["N", 1.41, 2, 6, 2.14, 2.19, 10.4, -1.78], ["Ti", 1.31, 2, 6, 2.07, 2.12, 9.5, 1.81], ["N", 1.3, 2, 6, 2.03, 2.12, 9.4, -1.79], ["Ti", "bulk", null, 6, 2.12, 2.12, 9.5, 1.83], ["N", "bulk", null, 6, 2.12, 2.12, 9.5, -1.83]]}, "r²SCAN_other_forms": [{"repeat_in_coincidence_cells": 1, "boundary_energy_J_m2": 2.392, "excess_volume_A3_per_A2": 0.31}, {"repeat_in_coincidence_cells": 1, "boundary_energy_J_m2": 2.41, "excess_volume_A3_per_A2": 0.52}], "r²SCAN_structure": {"about": "The relaxed bicrystal, in Cartesian Å. One boundary lies at z = 14.47, and the other at about 0.", "cell": [[2.993, 0.0, 0.0], [0.0, 17.45, 0.0], [0.0, 0.0, 28.94]], "atoms": ["N 0.75 0.41 0.00", "N 2.24 15.32 0.00", "N 0.75 12.88 0.00", "Ti 0.75 9.10 0.00", "Ti 2.24 6.55 0.00", "Ti 0.75 4.04 0.00", "N 2.24 9.98 1.17", "Ti 2.24 1.31 1.23", "N 0.75 7.46 1.30", "Ti 0.75 16.22 1.31", "Ti 2.24 13.62 1.35", "N 2.24 4.89 1.41", "N 0.75 2.39 2.03", "Ti 0.75 11.00 2.05", "Ti 2.24 8.43 2.42", "N 2.24 17.17 2.44", "Ti 0.75 5.88 2.57", "N 0.75 14.60 2.61", "N 2.24 12.10 2.99", "Ti 2.24 3.38 3.03", "N 0.75 9.50 3.48", "Ti 0.75 0.76 3.54", "Ti 2.24 15.62 3.75", "N 2.24 6.88 3.78", "Ti 0.75 13.10 4.05", "N 0.75 4.39 4.12", "Ti 2.24 10.54 4.55", "N 2.24 1.83 4.55", "N 0.75 16.65 4.90", "Ti 0.75 7.94 4.90", "N 2.24 14.10 5.21", "Ti 2.24 5.39 5.22", "N 0.75 11.57 5.59", "Ti 0.75 2.84 5.62", "N 2.24 8.98 5.97", "Ti 2.24 0.26 5.99", "Ti 0.75 15.13 6.32", "N 0.75 6.41 6.33", "Ti 2.24 12.57 6.68", "N 2.24 3.86 6.70", "Ti 0.75 10.00 7.05", "N 0.75 1.30 7.06", "N 2.24 16.15 7.41", "Ti 2.24 7.45 7.42", "N 0.75 13.59 7.77", "Ti 0.75 4.88 7.79", "N 2.24 11.04 8.14", "Ti 2.24 2.32 8.15", "Ti 0.75 17.19 8.48", "N 0.75 8.47 8.50", "Ti 2.24 14.60 8.85", "N 2.24 5.88 8.88", "Ti 0.75 12.06 9.25", "N 0.75 3.35 9.26", "Ti 2.24 9.51 9.57", "N 2.24 0.80 9.57", "N 0.75 15.62 9.92", "Ti 0.75 6.91 9.92", "N 2.24 13.06 10.35", "Ti 2.24 4.35 10.42", "N 0.75 10.57 10.69", "Ti 0.75 1.83 10.72", "Ti 2.24 16.69 10.93", "N 2.24 7.95 10.99", "Ti 0.75 14.07 11.44", "N 0.75 5.35 11.48", "N 2.24 2.85 11.86", "Ti 2.24 11.57 11.90", "N 0.75 0.28 12.03", "Ti 0.75 9.02 12.05", "Ti 2.24 6.45 12.42", "N 2.24 15.06 12.44", "N 0.75 12.56 13.06", "Ti 0.75 3.83 13.12", "Ti 2.24 1.23 13.16", "N 2.24 9.99 13.17", "Ti 0.75 16.14 13.24", "N 0.75 7.47 13.30", "N 2.24 17.04 14.47", "N 0.75 2.13 14.47", "N 2.24 4.57 14.47", "Ti 2.24 8.35 14.47", "Ti 0.75 10.90 14.47", "Ti 2.24 13.41 14.47", "N 0.75 7.47 15.64", "Ti 0.75 16.14 15.70", "N 2.24 9.99 15.77", "Ti 2.24 1.23 15.78", "Ti 0.75 3.83 15.82", "N 0.75 12.56 15.88", "N 2.24 15.06 16.50", "Ti 2.24 6.45 16.52", "Ti 0.75 9.02 16.89", "N 0.75 0.28 16.91", "Ti 2.24 11.57 17.04", "N 2.24 2.85 17.08", "N 0.75 5.35 17.46", "Ti 0.75 14.07 17.50", "N 2.24 7.95 17.95", "Ti 2.24 16.69 18.01", "Ti 0.75 1.83 18.22", "N 0.75 10.57 18.25", "Ti 2.24 4.35 18.52", "N 2.24 13.06 18.59", "Ti 0.75 6.91 19.02", "N 0.75 15.62 19.02", "N 2.24 0.80 19.37", "Ti 2.24 9.51 19.37", "N 0.75 3.35 19.68", "Ti 0.75 12.06 19.69", "N 2.24 5.88 20.06", "Ti 2.24 14.60 20.09", "N 0.75 8.47 20.44", "Ti 0.75 17.19 20.46", "Ti 2.24 2.32 20.79", "N 2.24 11.04 20.80", "Ti 0.75 4.88 21.15", "N 0.75 13.59 21.17", "Ti 2.24 7.45 21.52", "N 2.24 16.15 21.53", "N 0.75 1.30 21.88", "Ti 0.75 10.00 21.89", "N 2.24 3.86 22.24", "Ti 2.24 12.57 22.26", "N 0.75 6.41 22.61", "Ti 0.75 15.13 22.62", "Ti 2.24 0.26 22.95", "N 2.24 8.98 22.97", "Ti 0.75 2.84 23.32", "N 0.75 11.57 23.35", "Ti 2.24 5.39 23.72", "N 2.24 14.10 23.73", "Ti 0.75 7.94 24.04", "N 0.75 16.65 24.04", "N 2.24 1.83 24.39", "Ti 2.24 10.54 24.39", "N 0.75 4.39 24.82", "Ti 0.75 13.10 24.89", "N 2.24 6.88 25.16", "Ti 2.24 15.62 25.19", "Ti 0.75 0.76 25.40", "N 0.75 9.50 25.46", "Ti 2.24 3.38 25.91", "N 2.24 12.10 25.95", "N 0.75 14.60 26.33", "Ti 0.75 5.88 26.37", "N 2.24 17.17 26.50", "Ti 2.24 8.43 26.52", "Ti 0.75 11.00 26.89", "N 0.75 2.39 26.91", "N 2.24 4.89 27.53", "Ti 2.24 13.62 27.59", "Ti 0.75 16.22 27.63", "N 0.75 7.46 27.64", "Ti 2.24 1.31 27.71", "N 2.24 9.98 27.77"]}, "notes_on_the_results": {"doubts": ["In r²SCAN, PBEsol and RPBE the cleaved cell is spin-polarised."]}, "run_times": ["search for the boundary's low forms, on the learned potential NEP89 (in LAMMPS) and the learned potential PET-MAD, 2 runs: 528 to 567 s each on 16 vCPUs (AMD EPYC).", "r²SCAN relaxation of the bulk, in our DFT code (2 atoms): 16 s on 16 vCPUs (AMD EPYC).", "r²SCAN relaxation of one form of the boundary, with single points of it and of the perfect crystal, in our DFT code, 4 runs (152 to 156 atoms): 211 to 571 s each on 32 vCPUs (AMD EPYC, Intel Xeon).", "r²SCAN single points of the bicrystal and the perfect crystal, in our DFT code, 3 runs (78 to 156 atoms): 1,368 to 1,990 s each on 32 vCPUs (AMD EPYC 9755, Intel Xeon).", "search for the weakest cut, on the learned potential PET-MAD, 2 runs (156 to 312 atoms): 116 to 195 s each on 16 vCPUs (AMD EPYC, Intel Xeon).", "r²SCAN relaxation and single point of the cleaved cell, in our DFT code, 2 runs (156 atoms): 6,866 to 16,896 s each on 32 vCPUs (AMD EPYC, AMD EPYC 9755).", "search for the weakest cut, by annealing on broken bonds and then on the learned potential PET-MAD, 2 runs (156 to 312 atoms): 509 to 554 s each on 16 vCPUs (AMD EPYC).", "r²SCAN relaxation and single point of the cleaved cell, in our DFT code, 2 runs (312 atoms): 881 to 1,250 s each on one H100.", "PBEsol relaxation of the bulk, in our DFT code (2 atoms): 14 s on 16 vCPUs (AMD EPYC).", "PBEsol single points of the bicrystal and the perfect crystal, in our DFT code (156 atoms): 312 s on 32 vCPUs (Intel Xeon).", "PBEsol single point of the cleaved cell, in our DFT code (312 atoms): 94 s on one H100.", "RPBE relaxation of the bulk, in our DFT code (2 atoms): 17 s on 16 vCPUs (AMD EPYC).", "RPBE single points of the bicrystal and the perfect crystal, in our DFT code (156 atoms): 447 s on 32 vCPUs (Intel Xeon).", "RPBE single point of the cleaved cell, in our DFT code (312 atoms): 122 s on one H100.", "search for the perfect crystal's weakest flat cut, on the learned potential PET-MAD (78 atoms): 59 s on 8 vCPUs (Intel Xeon).", "r²SCAN relaxation and single point of the cleaved cell, in our DFT code (78 atoms): 3,657 s on 16 vCPUs (Intel Xeon)."]}